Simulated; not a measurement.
{"material": "R3m InSe(0001) on P-3m1 BaMg₂Bi₂(0001)", "family": "junctions of semiconductors and insulators", "design": {"substrate": "BaMg2Bi2", "film": "InSe R3m", "fit": 1}, "method": "One abrupt interface between two stoichiometric slabs in vacuum, at 0 K, with the film strained to the substrate. Indices are on the axes of each space group's standard setting. Each crystal was relaxed beforehand in r²SCAN+rVV10 in VASP. The learned potential PET-MAD ranked its faces and endings, and with D3 chose the arrangement, and but for magnetic metals and some other magnets set the film's thinning and inner displacements and each slab's far face, which DFT holds as they are. r²SCAN+rVV10 in our DFT code (PAW, 480 eV, dipole correction) relaxed up to 6 Å on each side of the interface, and the same atoms of each slab alone, for up to three pairs of endings. The values are those of the pair with the highest work of separation less the cost of its two cuts, which is the potential's less what the bare slabs gain in DFT. Band edges are those of the unstrained bulk crystals in HSE06, plus any spin–orbit shift, lined up by the atoms' potentials in each slab's middle, and followed to the interface along any field there. The spin–orbit shifts of BaMg₂Bi₂ are HSE06's own, on that build. They're how far the whole zone's edges move, against the mean potential, when the coupling is turned on. The spin–orbit shifts of InSe are from r²SCAN in VASP.", "check_against_measurements": {"summary": "The valence offsets were compared with published measurements on 103 pairs, whatever face was measured, and the conduction offsets on 40, many of them derived from measured gaps. They were 0.91 and 0.93 eV off (root mean square). Half of the valence offsets were within 0.38 eV, but 19 missed by over 1 eV, and the worst by 3.9 eV. Sorted afterwards, those with a face that is said to be made neutral by a partly filled plane, or with a warning of a field, did no better than predicting no change, and those with a gap of over 6 eV were about 1.2 eV off. The work and the dipole are unchecked. About a fifth of the library was added after this comparison: most of its magnets, ordered alloys and semimetals, every crystal of over 24 atoms, and those with Pr, Nd or a noble gas.", "properties": {"valence offset": {"bar": "missed, with a mean error in a change of 0.92 eV, against a bar of 0.35 and 1.76 for predicting no change", "least_change_taken_as_resolved": "0.95 eV"}, "conduction offset": {"bar": "missed, with a mean error in a change of 0.70 eV, against a bar of 0.35 and 1.42 for predicting no change", "least_change_taken_as_resolved": "0.95 eV"}}}, "known_limit": "Our DFT code often warns that a k-mesh, which is shifted off Γ, lacks the crystal's symmetry. For 107 bulk crystals with that warning, the HSE06 gaps were within 0.1 eV of VASP's. Its effect on the slabs is untested.", "warnings": ["Nothing tests how far the two crystals would react in time, or whether this interface could be grown. Other faces, endings or oxygen contents can give very different values."], "caution": "Some of these results are doubtful; see the notes after them.", "substrate": {"formula": "BaMg2Bi2", "space_group": "P-3m1", "lattice_lengths_A": [4.86, 4.86, 8.248], "face": "(0001)", "cells_in_the_ending": 1, "outer_planes_before_relaxing": "Mg, Bi at 0.9 Å", "on_the_relaxed_bare_face": "each element's outermost atom lies at a depth of 0.0 Å for Mg, 0.6 Å for Bi and 2.9 Å for Ba", "hse06_gap_eV": 0.49, "r2scan_rvv10_gap_without_spin_orbit_coupling_eV": 1.05, "spin_orbit_coupling_included": true, "bare_ionisation_energy_eV": 3.51, "bare_electron_affinity_eV": 3.02}, "film": {"formula": "InSe", "space_group": "R3m", "lattice_lengths_A": [4.022, 4.022, 25.297], "face": "(0001)", "cells_in_the_ending": 1, "outer_planes_before_relaxing": "Se, In at 1.3 Å", "on_the_relaxed_bare_face": "each element's outermost atom lies at a depth of 0.0 Å for Se and 1.2 Å for In", "note": "The lattice lengths are the unstrained crystal's, and the bare levels the strained film's.", "hse06_gap_eV": 1.12, "r2scan_rvv10_gap_without_spin_orbit_coupling_eV": 0.8, "spin_orbit_coupling_included": true, "bare_ionisation_energy_eV": 5.75, "bare_electron_affinity_eV": 4.63}, "fit": "4 cells of InSe(0001) on 3 of BaMg₂Bi₂(0001), with [11-20] along [1-100], in 61.4 Å² and 93 atoms; the film is strained by +4.7% and +4.7% in the plane and −3.4% along its normal", "values": {"valence_offset_eV": null, "conduction_offset_eV": null, "work_of_separation_J_per_m2": 0.35, "shortest_distance_across_A": 2.97, "interface_dipole_eV": null, "alignment": null}, "standard_errors": {"valence_offset_eV": null, "conduction_offset_eV": null, "interface_dipole_eV": null}, "definitions": {"valence_offset_eV": "The film's valence edge less the substrate's.", "conduction_offset_eV": "The film's conduction edge less the substrate's.", "work_of_separation_J_per_m2": "The energy to part the interface into two relaxed slabs, with the film still strained.", "shortest_distance_across_A": "The shortest distance between an atom of the substrate and one of the film.", "interface_dipole_eV": "How far joining raises the film's levels against the substrate's, from where a common vacuum level puts them.", "standard_errors": "Rough allowances for tied endings, a field in a slab, charge in r²SCAN's bands or a semimetal's gap on the k-mesh. They aren't statistical, and leave out the method's own error."}, "search": ["the learned potential PET-MAD, with D3's dispersion, relaxed 32 placings, and has a work of separation of 0.40 J/m² for this one", "BaMg₂Bi₂ ends, before relaxing and in one cell of its face, in Mg, Bi at 0.9 Å", "InSe ends, before relaxing and in one cell of its face, in Se, In at 1.3 Å"], "other_endings": [], "bonding": "shortest distance across 2.97 Å (Se–Mg, the film's atom first); contacts within 1.17 times their covalent radii and 0.7 Å of both atoms' shortest: Se–Mg 4.9 per nm² at 2.97–2.98 Å", "structure": {"cell_A": [[0.0, 8.419, 0.0], [-7.291, -4.209, 0.0], [0.0, 0.0, 60.48]], "symbols": "Mg Bi Ba Bi Mg Mg Bi Ba Bi Mg Mg Bi Ba Bi Mg Mg Bi Ba Bi Mg Mg Bi Ba Bi Mg Mg Bi Ba Bi Mg Mg Bi Ba Bi Mg Mg Bi Ba Bi Mg Mg Bi Ba Bi Mg Se In In Se Se In In Se Se In In Se Se In In Se Se In In Se Se In In Se Se In In Se Se In In Se Se In In Se Se In In Se Se In In Se Se In In Se", "substrate_atoms": 45, "positions_from_the_learned_potential_A": [[-2.43, 1.41, 6.97], [-4.86, 2.81, 7.53], [-4.86, 0.0, 9.83], [-2.43, 1.4, 12.03], [-4.86, 2.81, 12.96], [-2.43, 1.4, 14.98], [-4.86, 2.81, 15.91], [-4.86, 0.0, 18.09], [-2.43, 1.4, 20.28], [-4.86, 2.81, 21.21], [-2.43, 1.4, 23.22], [-4.86, 2.81, 24.16], [-4.86, 0.0, 26.44], [-2.38, 1.37, 28.52], [-4.78, 2.76, 29.37], [-4.86, -2.8, 6.97], [-0.0, 2.81, 7.53], [-7.29, -4.21, 9.83], [-4.86, -2.81, 12.03], [0.0, 2.81, 12.96], [-4.86, -2.81, 14.98], [0.0, 2.81, 15.91], [0.0, 0.0, 18.09], [-4.86, -2.81, 20.28], [0.0, 2.81, 21.21], [-4.86, -2.81, 23.22], [0.0, 2.81, 24.16], [-0.0, 0.0, 26.36], [-4.92, 5.58, 28.52], [-0.01, 2.9, 29.37], [-0.0, 5.61, 6.97], [-2.43, -1.4, 7.53], [-2.43, 4.21, 9.83], [0.0, 5.61, 12.03], [-2.43, 7.02, 12.96], [0.0, 5.61, 14.98], [-2.43, 7.02, 15.91], [-2.43, 4.21, 18.09], [0.0, 5.61, 20.28], [-2.43, 7.02, 21.21], [0.0, 5.61, 23.22], [-2.43, 7.02, 24.16], [-2.43, 4.21, 26.44], [-0.0, 5.67, 28.52], [-2.51, 6.96, 29.37], [-6.08, -2.09, 53.51], [-1.22, 2.12, 52.34], [-1.23, 2.13, 49.54], [-6.09, 2.13, 48.37], [-1.23, 2.12, 45.35], [-0.01, 0.02, 44.19], [-0.01, 0.02, 41.39], [-1.23, 2.13, 40.23], [-0.01, 0.02, 37.21], [-2.44, 0.03, 36.07], [-2.43, 4.22, 33.25], [-0.01, 0.01, 31.98], [-6.08, 2.12, 53.51], [-1.22, 6.33, 52.34], [-1.23, 6.33, 49.54], [-6.09, -2.08, 48.37], [-1.23, 6.33, 45.35], [-0.01, 4.23, 44.19], [-0.01, 4.23, 41.39], [-1.23, 6.33, 40.23], [-0.01, 4.23, 37.21], [-2.44, 4.23, 36.07], [-2.38, 0.12, 33.25], [-0.0, 4.03, 32.06], [-2.44, 0.02, 53.51], [-4.87, 0.02, 52.34], [-4.87, 0.02, 49.54], [-2.44, 4.23, 48.37], [-4.87, 0.02, 45.35], [-3.66, -2.09, 44.19], [-3.66, -2.08, 41.39], [-4.87, 0.02, 40.23], [-3.66, -2.09, 37.21], [-6.08, -2.09, 36.07], [-6.21, 2.1, 33.25], [-3.49, -2.01, 32.06], [-2.44, 4.23, 53.51], [-4.87, 4.23, 52.34], [-4.87, 4.23, 49.54], [-2.44, 0.02, 48.37], [-4.87, 4.23, 45.35], [-3.66, 2.12, 44.19], [-3.66, 2.13, 41.39], [-4.87, 4.23, 40.23], [-3.66, 2.12, 37.21], [-6.1, 2.11, 36.07], [-6.01, -2.21, 33.25], [-3.81, 2.2, 32.06]], "relaxed_positions_A": [[-2.43, 1.41, 6.97], [-4.86, 2.81, 7.53], [-4.86, 0.0, 9.83], [-2.43, 1.4, 12.03], [-4.86, 2.81, 12.96], [-2.43, 1.4, 14.98], [-4.86, 2.81, 15.91], [-4.86, 0.0, 18.09], [-2.43, 1.4, 20.28], [-4.86, 2.81, 21.21], [-2.43, 1.4, 23.22], [-4.86, 2.81, 24.16], [-4.86, -0.0, 26.37], [-2.38, 1.37, 28.59], [-4.79, 2.77, 29.34], [-4.86, -2.8, 6.97], [-0.0, 2.81, 7.53], [-7.29, -4.21, 9.83], [-4.86, -2.81, 12.03], [0.0, 2.81, 12.96], [-4.86, -2.81, 14.98], [0.0, 2.81, 15.91], [0.0, 0.0, 18.09], [-4.86, -2.81, 20.28], [0.0, 2.81, 21.21], [-4.86, -2.81, 23.22], [0.0, 2.81, 24.16], [-0.0, -0.0, 26.32], [-4.91, 5.58, 28.58], [-0.0, 2.88, 29.35], [-0.0, 5.61, 6.97], [-2.43, -1.4, 7.53], [-2.43, 4.21, 9.83], [0.0, 5.61, 12.03], [-2.43, 7.02, 12.96], [0.0, 5.61, 14.98], [-2.43, 7.02, 15.91], [-2.43, 4.21, 18.09], [0.0, 5.61, 20.28], [-2.43, 7.02, 21.21], [0.0, 5.61, 23.22], [-2.43, 7.02, 24.16], [-2.43, 4.21, 26.37], [0.0, 5.67, 28.59], [-2.49, 6.97, 29.35], [-6.08, -2.1, 53.49], [-1.22, 2.11, 52.33], [-1.22, 2.11, 49.52], [-6.08, 2.11, 48.36], [-1.22, 2.11, 45.34], [-0.01, 0.0, 44.17], [-0.01, 0.01, 41.38], [-1.22, 2.11, 40.22], [-0.01, 0.0, 37.2], [-2.44, 0.02, 36.06], [-2.43, 4.22, 33.24], [-0.01, 0.01, 32.02], [-6.08, 2.11, 53.49], [-1.22, 6.32, 52.33], [-1.22, 6.32, 49.52], [-6.08, -2.1, 48.36], [-1.22, 6.32, 45.34], [-0.01, 4.21, 44.17], [-0.01, 4.21, 41.38], [-1.22, 6.32, 40.22], [-0.01, 4.21, 37.2], [-2.44, 4.21, 36.05], [-2.4, 0.07, 33.25], [0.0, 4.11, 32.06], [-2.43, 0.0, 53.49], [-4.87, 0.0, 52.33], [-4.87, 0.01, 49.52], [-2.44, 4.21, 48.36], [-4.87, 0.0, 45.34], [-3.65, -2.1, 44.17], [-3.65, -2.1, 41.38], [-4.87, 0.01, 40.22], [-3.65, -2.1, 37.2], [-6.07, -2.11, 36.05], [-6.14, 2.12, 33.25], [-3.55, -2.04, 32.06], [-2.43, 4.21, 53.49], [-4.87, 4.21, 52.33], [-4.87, 4.21, 49.52], [-2.44, 0.01, 48.36], [-4.87, 4.21, 45.34], [-3.65, 2.11, 44.17], [-3.65, 2.11, 41.38], [-4.87, 4.21, 40.22], [-3.65, 2.11, 37.2], [-6.1, 2.1, 36.05], [-6.04, -2.15, 33.25], [-3.74, 2.17, 32.06]], "largest_force_eV_per_A": 0.013}, "notes_on_the_results": {"warnings": ["The slab of InSe carries a field. The values are less sure for that.", "The comparison with measurements had no search of the whole zone, and took every spin–orbit shift from r²SCAN, so it doesn't test how the edges of BaMg₂Bi₂ are found here."], "why_null": "Values of valence_offset_eV, conduction_offset_eV, interface_dipole_eV and alignment that aren't known to be sound are left out."}, "run_times": ["structure search with the learned potential PET-MAD and D3 (93 atoms): 128 s on 16 vCPUs (AMD EPYC).", "r²SCAN+rVV10 potentials and edges of a bulk crystal in our DFT code, 2 runs (4 to 5 atoms): 4 to 8 s each on 16 vCPUs (AMD EPYC, Intel Xeon).", "HSE06 band edges of a bulk crystal in our DFT code, 2 runs (4 to 5 atoms): 9 to 13 s each on 16 vCPUs (AMD EPYC).", "r²SCAN+rVV10 relaxation of a slab in our DFT code, 3 runs (45 to 93 atoms): 23 to 162 s each on 16 vCPUs (AMD EPYC).", "r²SCAN+rVV10 single point of a slab in our DFT code, 3 runs (45 to 93 atoms): 46 to 158 s each on 16 vCPUs (AMD EPYC).", "HSE06 band edges of BaMg₂Bi₂, at listed points and over the zone, in our DFT code (5 atoms): 14 s on 16 vCPUs (Intel Xeon).", "HSE06 band edges of BaMg₂Bi₂ over the zone, without and with spin–orbit coupling, each started from r²SCAN, in our DFT code (5 atoms): 392 s on 16 vCPUs (Intel Xeon).", "HSE06 band edges of InSe, at listed points and over the zone, in our DFT code (4 atoms): 20 s on 16 vCPUs (AMD EPYC)."]}